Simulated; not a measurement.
{"subject": "Segregation of Sn to the Σ5 (001) twist boundary of Mo (bcc)", "series": ["Guests at the Σ5 (001) twist boundary of Mo (bcc), in which the guest changes", "Sn at the grain boundaries of Mo (bcc), in which the boundary changes", "Sn at the Σ5 (001) twist boundary of bcc metals, in which the host changes"], "method": "Plane-wave PAW r²SCAN, at a cutoff of 450 eV, with no spin–orbit coupling, zero-point energy or entropy. The periodic cell has 164 sites and one guest for every 0.99 nm² of the boundary, 10.0 Å from its images. Its size is fixed, and its second boundary, whose atoms are held, is 13.1 Å away. The learned potential PET-MAD proposed forms at the boundary from 29 starts. r²SCAN relaxed 9 of those forms, mostly the likeliest to be lowest. The perfect crystal, in a cell of 128 sites, was searched likewise. The starts had the guest both on sites and in holes, and an atom that it replaces goes to the perfect crystal. The boundary has more symmetry than the whole cell, so some of the forms that were relaxed may be near copies. Only the lowest of any that match is listed. A guest beside a vacancy wasn't tried, and a large one may lie lower there. Relaxations ran to 0.015 eV/Å, looser than the program's default, on 4 k-points with a Gaussian smearing of 0.25 eV. Each energy is a single point on 22 k-points, at a smearing of 0.15 eV, with a search for lower electronic states, extrapolated to no smearing. In those the program solves a few k-points and interpolates to the rest, which isn't its default, and the search's trials take a coarser mesh. The other cells' meshes are about as dense. The other methods are such single points on r²SCAN's lowest structures, scaled to their own volume of Mo: PBEsol (300 eV, lengths × 0.9932) and RPBE (300 eV, lengths × 1.008). Neighbours are an element's atoms up to 1.25 times as far as its nearest. A segregation energy is a form's energy less that of the guest's lowest form in the perfect crystal, so a negative one means that the boundary binds it. Whether the guest would dissolve or precipitate isn't tested.", "known_errors": "In our tests on 14 cases in metals, twice the area moved the lowest segregation energy by 0.04 eV on average (6% of the mean size, and at most 0.20 eV), and the change in the work of separation by 0.05 eV on average (5% of the mean size, and at most 0.39 eV). Harder searches on other potentials found a form over 0.05 eV lower, in the bulk or at the boundary, in none of 40 random cases, and on the faces in 1 of 40.", "lab_check": "This sort missed its lab check, of segregation energies in metals. Differences between guests' enthalpies in one metal were off by 0.43 eV, or 139% of their measured size. The median of three of our higher-energy boundaries stood for a polycrystal. Ours is the lowest site's energy at 0 K, while a measurement is made hot, and averages over many sites.", "clean_boundary": {"method": "r²SCAN", "crystal": "bcc", "sigma": 5, "disorientation_deg": 36.87, "energy_J_m2": 2.285, "excess_volume_A": 0.18, "work_of_separation_J_m2": 4.71, "roomiest_hole_radius_A": 2.09, "roomiest_hole_radius_in_the_bulk_A": 1.76, "repeat_in_coincidence_cells": 1, "found_by": "A search of 1,030 trials on interatomic potentials, ranked by the learned PET-MAD, varied the grains' slide, the boundary's number of atoms and its repeat, at the crystal's composition. r²SCAN relaxed the lowest candidates, and this is the lowest of those that ended soundly, or the simplest that ties with it. Another form lies within 3% of its energy."}, "in_the_perfect_crystal": [{"form": "in place of Mo", "r²SCAN": {"site_without_the_guest": {"neighbours": "14 Mo at a mean 2.91 Å", "Voronoi_volume_A3": 15.6}, "guest_to_neighbours_A": {"Mo": [2.8, 2.8, 2.8, 2.8, 2.8, 2.8, 2.8, 2.8, 3.14, 3.14, 3.14, 3.14, 3.14, 3.14]}, "guest_Voronoi_volume_A3": 16.5, "largest_move_of_the_host_A": 0.07, "guest_Bader_charge_e": -0.22}}], "at_the_boundary": [{"form": "in place of Mo, on the plane (the roomiest site)", "r²SCAN": {"site_without_the_guest": {"neighbours": "12 Mo at a mean 2.93 Å", "Voronoi_volume_A3": 17.3}, "guest_to_neighbours_A": {"Mo": [2.75, 2.75, 2.9, 2.9, 2.92, 2.92, 2.94, 2.94, 3.04, 3.05, 3.26, 3.26]}, "guest_Voronoi_volume_A3": 18.3, "largest_move_of_the_host_A": 0.15, "guest_Bader_charge_e": -0.18, "segregation_energy_eV": -0.72}}, {"form": "in place of Mo, 1.7 Å from the plane", "r²SCAN": {"site_without_the_guest": {"neighbours": "9 Mo at a mean 2.83 Å", "Voronoi_volume_A3": 17.0}, "guest_off_that_site_A": 0.4, "guest_to_neighbours_A": {"Mo": [2.73, 2.74, 2.75, 2.85, 2.89, 2.91, 2.95, 3.03, 3.06, 3.1, 3.25, 3.33]}, "guest_Voronoi_volume_A3": 18.0, "largest_move_of_the_host_A": 0.18, "guest_Bader_charge_e": -0.19, "segregation_energy_eV": -0.58}}, {"form": "in place of Mo, 0.4 Å from the plane", "r²SCAN": {"site_without_the_guest": {"neighbours": "10 Mo at a mean 2.78 Å", "Voronoi_volume_A3": 15.8}, "guest_to_neighbours_A": {"Mo": [2.62, 2.69, 2.76, 2.78, 2.81, 2.82, 2.95, 2.96, 3.03, 3.07, 3.19, 3.26]}, "guest_Voronoi_volume_A3": 17.1, "largest_move_of_the_host_A": 0.16, "guest_Bader_charge_e": -0.34, "segregation_energy_eV": -0.54}}, {"form": "in place of Mo, 1.9 Å from the plane", "r²SCAN": {"site_without_the_guest": {"neighbours": "11 Mo at a mean 2.83 Å", "Voronoi_volume_A3": 15.9}, "guest_to_neighbours_A": {"Mo": [2.62, 2.71, 2.78, 2.83, 2.9, 2.9, 2.96, 2.98, 3.05, 3.07, 3.15, 3.17]}, "guest_Voronoi_volume_A3": 17.6, "largest_move_of_the_host_A": 0.38, "guest_Bader_charge_e": -0.29, "segregation_energy_eV": -0.53}}, {"form": "in place of Mo, 1.9 Å from the plane (the tightest site)", "r²SCAN": {"site_without_the_guest": {"neighbours": "13 Mo at a mean 2.87 Å", "Voronoi_volume_A3": 15.3}, "guest_to_neighbours_A": {"Mo": [2.78, 2.78, 2.78, 2.78, 2.78, 2.79, 2.8, 2.8, 3.05, 3.05, 3.09, 3.26, 3.26]}, "guest_Voronoi_volume_A3": 16.5, "largest_move_of_the_host_A": 0.17, "guest_Bader_charge_e": -0.31, "segregation_energy_eV": -0.22}}], "lowest_form": {"segregation_energy_eV": {"r²SCAN": -0.72, "PBEsol": -0.69, "RPBE": -0.72}, "agreement": "The methods agree on the sign. In r²SCAN, PBEsol and RPBE the boundary binds the guest. They span 0.03 eV, or 4% of the largest."}, "cohesion": {"method": "The cell is parted at the weakest cut that was found for the clean boundary (others may be as weak) by 13 Å of vacuum, with a dipole correction, and relaxed. The change in the work of separation is the guest's energy on the faces less that in its lowest form at the boundary (Rice and Wang's measure), so a positive one strengthens it and a negative one embrittles it. This is ideal brittle parting, with no plasticity, and it matters only as far as the guest gathers there. r²SCAN relaxed 5 of the potential's forms on the faces.", "lab_check": "This sort passed its lab check, of the sign of a guest's effect on cohesion in metals. Most of those measurements are loose, and the size of the change is unchecked.", "doubts": ["Some of these results are doubtful; see the notes after them."], "with_the_guest_in_its_lowest_form_on_or_just_under_either_face": {"form": "in place of Mo, 0.2 Å beyond the outermost plane of a face", "r²SCAN": {"site_without_the_guest": {"neighbours": "5 Mo at a mean 2.61 Å"}, "guest_to_neighbours_A": {"Mo": [2.82, 2.82, 2.82, 2.82, 3.02]}, "largest_move_of_the_host_A": 0.49, "guest_Bader_charge_e": -0.43, "change_in_work_function_eV": 0.42, "segregation_energy_eV": -2.73}, "change_in_work_of_separation_eV_per_guest": {"r²SCAN": -2.01, "PBEsol": -2.0, "RPBE": -1.9}, "at_this_coverage": {"r²SCAN": {"J_m2": -0.32, "percent_of_the_clean_work": -6.9}}, "agreement": "The methods agree on the sign. In r²SCAN, PBEsol and RPBE it lowers the work of separation of the boundary. They span 0.11 eV, or 5% of the largest."}, "with_the_guest_left_where_that_cut_finds_it": {"form": "in place of Mo, 0.9 Å beneath the outermost plane of a face, though open to the vacuum", "r²SCAN": {"site_without_the_guest": {"neighbours": "8 Mo at a mean 2.79 Å"}, "guest_off_that_site_A": 0.52, "guest_to_neighbours_A": {"Mo": [2.84, 2.9, 2.94, 2.99, 3.03, 3.1, 3.14, 3.19, 3.19, 3.51]}, "largest_move_of_the_host_A": 0.49, "guest_Bader_charge_e": -0.19, "change_in_work_function_eV": 0.04, "segregation_energy_eV": -2.16}, "change_in_work_of_separation_eV_per_guest": {"r²SCAN": -1.44, "PBEsol": -1.46, "RPBE": -1.38}, "at_this_coverage": {"r²SCAN": {"J_m2": -0.23, "percent_of_the_clean_work": -4.9}}, "agreement": "The methods agree on the sign. In r²SCAN, PBEsol and RPBE it lowers the work of this parting, which isn't the easiest. They span 0.08 eV, or 5% of the largest."}, "notes_on_the_results": {"doubts": ["The host's moves on the faces count from a stored cell, which moves by up to 0.5 Å with no guest."]}}, "structure": {"about": "The lowest form at the boundary, relaxed in r²SCAN, in Å, from the guest outwards. The boundary is normal to z.", "cell": [[9.964, 0.0, 0.0], [0.0, 9.964, 0.0], [-1.984, 1.984, 26.197]], "atoms": "Sn 0.00 0.00 0.00; Mo 1.68 -0.88 1.99; Mo -0.88 1.68 -1.99; Mo -1.72 -1.50 -1.78; Mo -1.50 -1.73 1.78; Mo -2.86 0.43 -0.41; Mo 0.43 -2.86 0.40; Mo 0.59 2.09 1.99; Mo 2.09 0.58 -1.99; Mo 2.83 1.05 0.41; Mo 1.05 2.83 -0.41; Mo -2.31 1.25 1.93; Mo 1.25 -2.31 -1.93; Mo -0.36 0.12 3.44; Mo 0.12 -0.36 -3.44; Mo -1.88 3.29 -0.05; Mo 3.30 -1.89 0.06; Mo -3.90 -2.09 -0.39; Mo -2.10 -3.90 0.39; Mo 1.13 2.67 -3.42; Mo 2.67 1.13 3.42; Mo -2.86 0.61 -3.42; Mo 0.61 -2.86 3.42; Mo -1.37 3.15 3.43; Mo 3.15 -1.37 -3.43; Mo -3.35 -0.86 3.41; Mo -0.86 -3.35 -3.42; Mo -3.77 2.71 -1.94; Mo 2.71 -3.77 1.94; Mo 4.76 -0.01 1.72; Mo -0.01 4.76 -1.72; Mo 3.27 3.46 -1.73; Mo 3.47 3.26 1.73; Mo -4.62 2.20 0.38; Mo 2.20 -4.63 -0.39; Mo 4.93 -0.19 -1.70; Mo -0.19 4.94 1.70; Mo -1.85 3.63 -3.44; Mo 3.64 -1.85 3.44; Mo -0.86 1.64 -5.02; Mo 1.64 -0.86 5.02; Mo -1.36 -1.85 4.96; Mo -1.85 -1.36 -4.96; Mo 2.12 0.64 -5.01; Mo 0.64 2.12 5.02; Mo 1.64 4.12 3.43; Mo 4.12 1.64 -3.44; Mo -3.83 -2.30 -3.40; Mo -2.30 -3.83 3.40; Mo -2.35 1.14 5.00; Mo 1.14 -2.35 -5.00; Mo -4.41 -2.95 1.93; Mo -2.95 -4.42 -1.93; Mo -3.35 4.14 1.95; Mo 4.14 -3.35 -1.95; Mo -4.37 2.12 3.39; Mo 2.12 -4.38 -3.39; Mo 0.13 -0.35 -6.56; Mo -0.35 0.13 6.56; Mo -3.85 2.64 -5.00; Mo 2.64 -3.85 5.00; Mo 3.62 3.12 4.95; Mo 3.13 3.62 -4.95; Mo -4.91 -4.92 0.00; Mo 5.12 -0.35 -4.95; Mo -0.35 5.12 4.95; Mo 1.13 2.64 -6.56; Mo 2.64 1.13 6.56; Mo -2.85 0.64 -6.55; Mo 0.64 -2.85 6.55; Mo -4.33 -2.86 5.00; Mo -2.86 -4.33 -5.00; Mo -5.32 0.14 4.96; Mo 0.13 -5.32 -4.96; Mo 4.12 -3.35 -5.01; Mo -3.35 4.12 5.01; Mo -1.35 3.13 6.56; Mo 3.13 -1.35 -6.56; Mo -3.34 -0.86 6.55; Mo -0.86 -3.34 -6.55; Mo 5.10 4.63 -3.43; Mo 4.63 5.10 3.43; Mo -1.86 3.63 -6.56; Mo 3.63 -1.86 6.56; Mo 1.64 4.12 6.56; Mo 4.12 1.64 -6.56; Mo -3.85 -2.35 -6.55; Mo -2.35 -3.85 6.55; Mo -4.34 2.13 6.54; Mo 2.13 -4.34 -6.54; Mo -0.86 1.65 -8.16; Mo 1.65 -0.86 8.16; Mo -1.35 -1.86 8.10; Mo -1.85 -1.35 -8.10; Mo 2.13 0.63 -8.16; Mo 0.63 2.13 8.16; Mo -2.34 1.13 8.12; Mo 1.13 -2.35 -8.12; Mo -3.85 2.63 -8.12; Mo 2.64 -3.85 8.12; Mo 3.13 3.63 -8.10; Mo 3.63 3.13 8.10; Mo -0.35 5.12 8.11; Mo 5.12 -0.36 -8.11; Mo -4.35 -2.85 8.16; Mo -2.85 -4.35 -8.16; Mo -5.33 0.14 8.11; Mo 0.14 -5.34 -8.11; Mo 0.14 -0.32 -9.71; Mo -0.32 0.14 9.71; Mo 4.12 -3.33 -8.16; Mo -3.33 4.12 8.16; Mo 5.11 -5.33 -6.57; Mo -5.33 5.11 6.57; Mo 1.13 2.60 -9.70; Mo 2.60 1.13 9.70; Mo -2.83 0.64 -9.68; Mo 0.64 -2.83 9.69; Mo 3.13 -1.35 -9.69; Mo -1.35 3.13 9.69; Mo -0.88 -3.34 -9.69; Mo -3.34 -0.88 9.69; Mo -1.85 3.63 -9.69; Mo 3.63 -1.86 9.70; Mo 1.64 4.10 9.69; Mo 4.10 1.64 -9.69; Mo -3.85 -2.39 -9.70; Mo -2.38 -3.85 9.70; Mo -4.34 2.15 9.68; Mo 2.15 -4.34 -9.68; Mo -1.86 -1.35 -11.15; Mo -1.35 -1.86 11.15; Mo 1.03 -2.41 -11.17; Mo -2.41 1.03 11.18; Mo -1.01 1.79 -11.37; Mo 1.79 -1.01 11.37; Mo 2.28 0.49 -11.37; Mo 0.49 2.28 11.37; Mo -3.95 2.57 -11.17; Mo 2.57 -3.95 11.18; Mo 3.13 3.63 -11.15; Mo 3.63 3.12 11.15; Mo -5.30 5.12 9.71; Mo 5.12 -5.30 -9.71; Mo -0.29 5.22 11.18; Mo 5.22 -0.29 -11.18; Mo -5.27 0.24 11.18; Mo 0.24 -5.27 -11.18; Mo -3.19 3.97 11.37; Mo 3.97 -3.19 -11.37; Mo -2.70 -4.49 -11.37; Mo -4.49 -2.70 11.37; Mo 0.08 -0.11 -12.71; Mo -0.11 0.07 12.71; Mo 1.19 2.39 -12.71; Mo 2.39 1.19 12.71; Mo -2.78 0.22 -13.10; Mo -0.94 -2.92 -13.10; Mo -3.79 -2.60 -12.71; Mo -2.59 -3.79 12.71; Mo 4.04 2.06 -13.10; Mo 2.21 -4.76 -13.10; Mo -5.09 5.06 12.71; Mo 5.06 -5.09 -12.71"}, "run_times": ["relaxations with the learned potential PET-MAD, which propose the guest's sites, 3 runs (128 to 164 atoms): 94 to 194 s each on 16 vCPUs (AMD EPYC, Intel Xeon).", "r²SCAN relaxation, 4 runs (128 to 129 atoms): 177 to 552 s each on 8 vCPUs (AMD EPYC, Intel Xeon).", "r²SCAN single point, with a search for lower electronic states, in the DFT code, 2 runs (128 to 164 atoms): 340 to 1,461 s each on 16 vCPUs (AMD EPYC).", "r²SCAN single point, with a search for lower electronic states, in the DFT code, 11 runs (128 to 165 atoms): 39 to 104 s each on one H100.", "PBEsol stresses of the perfect crystal, for its lattice, in the DFT code (1 atoms): 5 s on 16 vCPUs (AMD EPYC).", "PBEsol single point, with a search for lower electronic states, in the DFT code, 3 runs (128 to 164 atoms): 26 to 29 s each on one H200.", "PBEsol single point, with a search for lower electronic states, in the DFT code (128 atoms): 144 s on 16 vCPUs (AMD EPYC).", "RPBE stresses of the perfect crystal, for its lattice, in the DFT code (1 atoms): 4 s on 16 vCPUs (AMD EPYC).", "RPBE single point, with a search for lower electronic states, in the DFT code, 3 runs (128 to 164 atoms): 15 to 32 s each on one H200.", "RPBE single point, with a search for lower electronic states, in the DFT code (128 atoms): 100 s on 16 vCPUs (AMD EPYC).", "r²SCAN relaxation, 9 runs (164 atoms): 272 to 1,334 s each on 16 vCPUs (Intel Xeon).", "r²SCAN relaxation, 10 runs (164 to 165 atoms): 17 to 33 s each on one H100.", "PBEsol single point, with a search for lower electronic states, in the DFT code, 3 runs (164 atoms): 31 to 44 s each on one H100.", "RPBE single point, with a search for lower electronic states, in the DFT code, 3 runs (164 atoms): 23 to 36 s each on one H100.", "r²SCAN relaxation (164 atoms): 37 s on one H200.", "r²SCAN single point, with a search for lower electronic states, in the DFT code (164 atoms): 82 s on one H200."]}